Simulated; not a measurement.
{"formula": "Mg6ZrO8", "space_group": "Fm-3m", "property": "lattice thermal conductivity", "of": {"temperature_K": 300}, "method": {"name": "the phonons' Boltzmann equation with three-phonon, four-phonon and isotope scattering, and wave-like tunnelling between branches, on forces from r²SCAN", "program": "The DFT code, phono3py 4.13 and FourPhonon 1.3, with our own scripts for the force constants", "known_error": "In our test of r²SCAN near 300 K on 44 crystals that are bonded in three dimensions, it lay typically 13% above single crystals' measured values and 50% above polycrystals', and one in ten was off by a factor of 2."}, "notes": ["The crystal is taken as perfectly ordered, and any mixing of its elements on one kind of site, as in a solid solution, would usually lower the conductivity, and greatly if their masses differ widely.", "The conductivity is a mean over directions, for the perfect lattice as it is at 0 K, whether or not that survives to this temperature.", "The force constants were fitted to the forces in 42 randomly displaced supercells, with Born charges found by perturbation theory with r²SCAN.", "The strongest bonds set the cubic forces' share, which says little of a loosely held atom.", "The carriers' medians are weighted by the heat that each mode carries, and that of the free path needn't be the product of the other two. These medians follow whichever modes still carry the heat, so more scattering can raise them.", "Branches are counted from the lowest at each wavevector.", "The phonons' mesh has 729 wavevectors, and a listed mode's share of the heat is that of all its equivalent wavevectors together. The modes nearest Γ also stand for the longer waves that the mesh misses, so their shares, and those of the lowest frequencies, depend on the mesh.", "Tunnelling between branches is in the conductivity, and is left out of the shares of the heat and of the medians.", "The grains' walls are taken to scatter every phonon.", "An element's sites are numbered in the order in which the structure lists them.", "Wavevectors q are in the reciprocal axes of the conventional cell.", "The remaining notes are on the crystal's structure and ground state.", "The gap in r²SCAN is typically 20 to 30% too narrow, by our tests."], "structure": {"cell": {"a": 8.577}, "sites": [["Mg", "24d", 0, 0.25, 0.25], ["Zr", "4a", 0, 0, 0], ["O", "8c", 0.25, 0.25, 0.25], ["O", "24e", 0.2404, 0, 0]], "relaxed_in": "r²SCAN", "starting_structure": "a guess, made by putting other elements into a structure that a learned potential had relaxed, and scaling its cell"}, "values": {"conductivity_W_per_m_K": 8.7, "isotopically_pure_conductivity_W_per_m_K": 8.8, "conductivity_in_100_nm_grains_W_per_m_K": 5.6, "frequency_below_which_heat_is_carried_in_100_nm_grains_cm-1": {"50%": 115, "90%": 285}, "percent_of_heat_by_the_lowest_three_branches_in_100_nm_grains": 75, "lattice_thermal_diffusivity_mm2_per_s": 2.9, "isochoric_heat_capacity_MJ_per_m3_K": 3.01, "heat_carriers": {"median_free_path_nm": 51, "median_speed_km_per_s": 5.0, "median_lifetime_ps": 7.9, "percent_of_heat_capacity_that_carries_half_the_heat": 0.53}, "frequency_below_which_heat_is_carried_cm-1": {"50%": 98, "90%": 236}, "percent_of_heat_by_frequency_cm-1": {"0 to 50": 15, "50 to 100": 36, "100 to 150": 29, "150 to 200": 6, "200 to 250": 4, "250 to 300": 3, "300 to 350": 2, "over 350": 4}, "percent_of_heat_by_branch": {"1": 19, "2": 37, "3": 27, "4": 1, "5": 1, "6": 1, "7 to 45": 14}, "modes_that_carry_the_most_heat": [{"branch": 3, "at": "q = (1/9, 1/9, 1/9)", "equivalent_wavevectors": 8, "frequency_cm-1": 66, "speed_km_per_s": 8.7, "lifetime_ps": 26, "percent_of_heat": 12.6}, {"branch": 2, "at": "q = (2/9, 2/9, 0)", "equivalent_wavevectors": 12, "frequency_cm-1": 68, "speed_km_per_s": 5.5, "lifetime_ps": 30, "percent_of_heat": 6.8}, {"branch": 1, "at": "q = (2/9, 0, 0)", "equivalent_wavevectors": 6, "frequency_cm-1": 48, "speed_km_per_s": 5.4, "lifetime_ps": 42, "percent_of_heat": 5.5}, {"branch": 2, "at": "q = (2/9, 0, 0)", "equivalent_wavevectors": 6, "frequency_cm-1": 48, "speed_km_per_s": 5.4, "lifetime_ps": 42, "percent_of_heat": 5.5}, {"branch": 3, "at": "q = (1/3, 1/9, 1/9)", "equivalent_wavevectors": 24, "frequency_cm-1": 115, "speed_km_per_s": 7.5, "lifetime_ps": 6.2, "percent_of_heat": 4.7}, {"branch": 2, "at": "q = (4/9, 2/9, 0)", "equivalent_wavevectors": 24, "frequency_cm-1": 104, "speed_km_per_s": 4.9, "lifetime_ps": 14, "percent_of_heat": 4.2}, {"branch": 2, "at": "q = (1/3, 1/9, 1/9)", "equivalent_wavevectors": 24, "frequency_cm-1": 74, "speed_km_per_s": 4.8, "lifetime_ps": 11, "percent_of_heat": 3.5}, {"branch": 3, "at": "q = (2/9, 2/9, 0)", "equivalent_wavevectors": 12, "frequency_cm-1": 101, "speed_km_per_s": 7.6, "lifetime_ps": 8.2, "percent_of_heat": 3.5}], "heat_capacity_weighted_anharmonic_linewidth_percent_of_frequency": 2.6, "cubic_forces_at_classical_thermal_displacements_percent_of_harmonic": 14, "four_phonon_percent_of_heat_carrying_phonons_scattering": 6, "tunnelling_percent_of_conductivity": 8}, "ground_state": {"method": "r²SCAN", "program": "dft", "energy_above_hull_meV_per_atom": 139, "magnetic_order": "none"}, "notes_on_the_results": {"notes": ["The conductivity would be 6% higher without four-phonon scattering, and unchanged in the relaxation-time approximation.", "Our own correction for the longest sound waves, which phono3py's mesh samples poorly, gives 14% of the conductivity.", "Tunnelling isn't calculated again for the mean values without four-phonon scattering, with one isotope of each element and in grains, but is held at 0.67 W/(m K).", "By the fitted force constants, the lowest optical mode at Γ is 160 cm⁻¹, with 97% of its kinetic energy on Mg; and the lowest mode of the waves that double the cell, at L, is 114 cm⁻¹, moving the atoms mostly across the wavevector, with 43% of its kinetic energy on Zr, 34% on Mg and 24% on O (20% on O2).", "A separate calculation of its harmonic spectrum, by frozen waves, found no imaginary mode at its own wavevectors."]}, "run_times": {"this_property": ["Drawing of randomly displaced supercells: 1 s on 4 vCPUs (Intel Xeon).", "r²SCAN single point, 28 runs: from 9 s (45 atoms, 4 k-points) to 26 s (45 atoms, 12 k-points) on 4 vCPUs (AMD EPYC), summing to 8.6 min.", "r²SCAN single point, 18 runs: from 10 s (60 atoms, 2×2×2 k-mesh) to 18 s (75 atoms, 12 k-points) on 16 vCPUs, summing to 3.8 min.", "r²SCAN DFPT permittivity and Born charges with their ground state (15 atoms, 4×4×4 k-mesh, further k-points of its own for the field's response): 18 s on 4 vCPUs (AMD EPYC).", "phono3py and FourPhonon, phonon Boltzmann transport with three-phonon scattering and randomly sampled four-phonon processes, after a fit of force constants to given forces (15 atoms, 729 three-phonon q-points): 1.8 min on 16 vCPUs (AMD EPYC).", "Together these used 2.1 vCPU-hours."]}}